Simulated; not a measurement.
{"material": "I-42m Cu₂ZnGeS₄(110) on Fddd Sc₂S₃(001)", "family": "junctions of semiconductors and insulators", "design": {"substrate": "Sc2S3", "film": "Cu2ZnGeS4", "fit": 1}, "method": "One abrupt interface between two stoichiometric slabs in vacuum, at 0 K, with the film strained to the substrate. Indices are on the axes of each space group's standard setting. Each crystal was relaxed beforehand in r²SCAN+rVV10 in VASP. The learned potential PET-MAD ranked its faces and endings, and with D3 chose the arrangement, and but for magnetic metals and some other magnets set the film's thinning and inner displacements and each slab's far face, which DFT holds as they are. r²SCAN+rVV10 in our DFT code (PAW, 480 eV, dipole correction) relaxed up to 6 Å on each side of the interface, and the same atoms of each slab alone, for up to three pairs of endings. The values are those of the pair with the highest work of separation less the cost of its two cuts, which is the potential's less what the bare slabs gain in DFT. Band edges are those of the unstrained bulk crystals in HSE06, plus any spin–orbit shift from r²SCAN in VASP, lined up by the atoms' potentials in each slab's middle, and followed to the interface along any field there.", "check_against_measurements": {"summary": "The valence offsets were compared with published measurements on 103 pairs, whatever face was measured, and the conduction offsets on 40, many of them derived from measured gaps. They were 0.91 and 0.93 eV off (root mean square). Half of the valence offsets were within 0.38 eV, but 19 missed by over 1 eV, and the worst by 3.9 eV. Sorted afterwards, those with a face that is said to be made neutral by a partly filled plane, or with a warning of a field, did no better than predicting no change, and those with a gap of over 6 eV were about 1.2 eV off. The work and the dipole are unchecked. About a fifth of the library was added after this comparison: most of its magnets, ordered alloys and semimetals, every crystal of over 24 atoms, and those with Pr, Nd or a noble gas.", "properties": {"valence offset": {"bar": "missed, with a mean error in a change of 0.92 eV, against a bar of 0.35 and 1.76 for predicting no change", "least_change_taken_as_resolved": "0.95 eV"}, "conduction offset": {"bar": "missed, with a mean error in a change of 0.70 eV, against a bar of 0.35 and 1.42 for predicting no change", "least_change_taken_as_resolved": "0.95 eV"}}}, "known_limit": "Our DFT code often warns that a k-mesh, which is shifted off Γ, lacks the crystal's symmetry. For 107 bulk crystals with that warning, the HSE06 gaps were within 0.1 eV of VASP's. Its effect on the slabs is untested.", "warnings": ["Nothing tests how far the two crystals would react in time, or whether this interface could be grown. Other faces, endings or oxygen contents can give very different values."], "caution": "Some of these results are doubtful; see the notes after them.", "substrate": {"formula": "Sc2S3", "space_group": "Fddd", "lattice_lengths_A": [7.385, 10.382, 22.053], "face": "(001)", "cells_in_the_ending": 1, "outer_planes_before_relaxing": "ScS₂, Sc₂S₂ at 1.8 Å", "on_the_relaxed_bare_face": "each element's outermost atom lies at a depth of 0.0 Å for S and 0.3 Å for Sc", "hse06_gap_eV": 1.93, "r2scan_rvv10_gap_without_spin_orbit_coupling_eV": 1.31, "spin_orbit_coupling_included": false, "bare_ionisation_energy_eV": 6.01, "bare_electron_affinity_eV": 4.08}, "film": {"formula": "Cu2ZnGeS4", "space_group": "I-42m", "lattice_lengths_A": [5.262, 5.262, 10.58], "face": "(110)", "cells_in_the_ending": 1, "outer_planes_before_relaxing": "CuS, ZnGeS₂ at 1.9 Å (the cut goes through a plane of Cu₂S₂, and leaves it partly filled, with CuS)", "on_the_relaxed_bare_face": "each element's outermost atom lies at a depth of 0.0 Å for S, 0.7 Å for Cu, 1.9 Å for Ge and 2.6 Å for Zn", "note": "The lattice lengths are the unstrained crystal's, and the bare levels the strained film's.", "hse06_gap_eV": 1.66, "r2scan_rvv10_gap_without_spin_orbit_coupling_eV": 0.8, "spin_orbit_coupling_included": true, "bare_ionisation_energy_eV": 6.16, "bare_electron_affinity_eV": 4.49}, "fit": "1 cell of Cu₂ZnGeS₄(110) on 1 of Sc₂S₃(001), with [1-11] along [110], in 38.3 Å² and 88 atoms; the film is strained by −0.8% and −1.9% in the plane and +1.2% along its normal", "values": {"valence_offset_eV": 0.07, "conduction_offset_eV": -0.2, "work_of_separation_J_per_m2": 0.83, "shortest_distance_across_A": 2.19, "interface_dipole_eV": 0.21, "alignment": "between types I and II, as the two valence edges are nearly level"}, "standard_errors": {}, "definitions": {"valence_offset_eV": "The film's valence edge less the substrate's.", "conduction_offset_eV": "The film's conduction edge less the substrate's.", "work_of_separation_J_per_m2": "The energy to part the interface into two relaxed slabs, with the film still strained.", "shortest_distance_across_A": "The shortest distance between an atom of the substrate and one of the film.", "interface_dipole_eV": "How far joining raises the film's levels against the substrate's, from where a common vacuum level puts them."}, "search": ["the learned potential PET-MAD, with D3's dispersion, relaxed 32 placings, and has a work of separation of 0.89 J/m² for this one", "Sc₂S₃ ends, before relaxing and in one cell of its face, in ScS₂, Sc₂S₂ at 1.8 Å", "Cu₂ZnGeS₄ ends, before relaxing and in one cell of its face, in CuS, ZnGeS₂ at 1.9 Å (the cut goes through a plane of Cu₂S₂, and leaves it partly filled, with CuS)"], "other_endings": [], "bonding": "shortest distance across 2.19 Å (Cu–S, the film's atom first); contacts within 1.17 times their covalent radii and 0.7 Å of both atoms' shortest: Cu–S 2.6 per nm² at 2.19 Å, S–Sc 2.6 per nm² at 2.58 Å", "structure": {"cell_A": [[6.371, 0.0, 0.0], [2.09, 6.018, 0.0], [0.0, 0.0, 60.48]], "symbols": "Sc S S Sc S S Sc S S Sc Sc S S Sc S S Sc S S Sc Sc S S Sc S S Sc S S Sc Sc S S Sc S S Sc S S Sc Cu S Zn Ge S S S Cu Cu S Zn Ge S S S Cu Cu S Zn Ge S S S Cu Cu S Zn Ge S S S Cu Cu S Zn Ge S S S Cu Cu S Zn Ge S S S Cu", "substrate_atoms": 40, "positions_from_the_learned_potential_A": [[4.23, 3.01, 8.06], [6.2, 4.43, 7.79], [2.26, 1.59, 7.8], [7.41, 3.01, 9.53], [5.28, 1.5, 9.66], [3.17, 4.52, 9.66], [3.18, 0.0, 9.57], [2.13, 1.57, 11.4], [6.33, 4.45, 11.4], [4.23, 3.01, 11.51], [7.42, 3.01, 13.27], [3.16, 4.45, 13.33], [5.3, 1.57, 13.33], [6.37, 0.0, 15.07], [6.38, 4.47, 15.12], [2.08, 1.55, 15.12], [4.23, 3.01, 15.17], [5.36, 1.48, 16.9], [3.1, 4.54, 16.9], [7.42, 3.01, 16.96], [6.37, 0.0, 18.79], [2.05, 1.53, 18.84], [6.41, 4.49, 18.84], [3.19, 0.0, 20.58], [3.13, 4.56, 20.63], [5.33, 1.46, 20.63], [1.04, 3.01, 20.68], [6.34, 4.58, 22.42], [2.12, 1.44, 22.42], [6.37, 0.0, 22.48], [5.28, 6.01, 24.27], [5.29, 1.43, 24.35], [3.18, 4.57, 24.32], [4.21, 3.0, 26.13], [2.16, 1.44, 26.15], [6.33, 4.5, 26.11], [2.13, 5.99, 26.18], [3.22, 4.51, 27.88], [5.22, 1.44, 27.91], [5.3, 5.9, 27.84], [1.35, 0.04, 51.97], [1.77, 1.97, 52.69], [7.15, 5.76, 50.14], [2.7, 2.37, 50.78], [4.88, 1.85, 50.83], [2.74, 4.66, 50.56], [1.66, 1.74, 48.83], [5.83, 2.33, 48.84], [3.75, 5.51, 48.71], [5.85, 4.65, 48.64], [2.72, 2.43, 46.86], [6.94, 5.44, 46.86], [2.7, 4.75, 46.86], [4.91, 1.66, 46.86], [5.87, 4.7, 45.03], [3.74, 5.45, 44.98], [5.88, 2.44, 44.97], [1.64, 1.69, 44.92], [6.95, 5.44, 43.09], [2.71, 2.43, 43.09], [4.84, 1.74, 43.09], [2.77, 4.67, 43.09], [1.64, 1.69, 41.27], [5.88, 2.44, 41.21], [3.74, 5.45, 41.2], [5.87, 4.7, 41.15], [2.72, 2.43, 39.32], [6.94, 5.44, 39.32], [2.7, 4.75, 39.32], [4.91, 1.66, 39.32], [5.87, 4.7, 37.5], [3.74, 5.45, 37.44], [5.88, 2.44, 37.43], [1.64, 1.69, 37.38], [6.96, 5.46, 35.57], [2.71, 2.44, 35.59], [4.85, 1.77, 35.54], [2.78, 4.69, 35.52], [1.65, 1.67, 33.76], [5.88, 2.47, 33.64], [3.69, 5.35, 33.53], [5.89, 4.73, 33.65], [2.99, 2.77, 32.27], [6.93, 5.43, 31.78], [2.7, 4.88, 31.55], [4.93, 1.68, 31.73], [5.7, 4.77, 30.1], [5.44, 2.61, 29.75]], "relaxed_positions_A": [[4.23, 3.01, 8.06], [6.2, 4.43, 7.79], [2.26, 1.59, 7.8], [7.41, 3.01, 9.53], [5.28, 1.5, 9.66], [3.17, 4.52, 9.66], [3.18, 0.0, 9.57], [2.13, 1.57, 11.4], [6.33, 4.45, 11.4], [4.23, 3.01, 11.51], [7.42, 3.01, 13.27], [3.16, 4.45, 13.33], [5.3, 1.57, 13.33], [6.37, 0.0, 15.07], [6.38, 4.47, 15.12], [2.08, 1.55, 15.12], [4.23, 3.01, 15.17], [5.36, 1.48, 16.9], [3.1, 4.54, 16.9], [7.42, 3.01, 16.96], [6.37, 0.0, 18.79], [2.05, 1.53, 18.84], [6.41, 4.49, 18.84], [3.19, 0.0, 20.58], [3.13, 4.56, 20.63], [5.33, 1.46, 20.63], [1.04, 3.01, 20.68], [6.34, 4.58, 22.42], [2.12, 1.44, 22.42], [6.37, 0.0, 22.48], [5.28, 6.02, 24.26], [5.29, 1.43, 24.35], [3.18, 4.57, 24.32], [4.21, 3.01, 26.12], [2.16, 1.45, 26.16], [6.33, 4.51, 26.1], [2.14, 5.99, 26.18], [3.23, 4.53, 27.88], [5.22, 1.45, 27.92], [5.31, 5.91, 27.82], [1.35, 0.04, 51.99], [1.76, 1.97, 52.71], [7.15, 5.75, 50.16], [2.69, 2.37, 50.8], [4.88, 1.85, 50.85], [2.74, 4.66, 50.58], [1.66, 1.74, 48.85], [5.82, 2.33, 48.86], [3.75, 5.51, 48.73], [5.85, 4.65, 48.66], [2.72, 2.43, 46.88], [6.94, 5.44, 46.88], [2.7, 4.75, 46.88], [4.91, 1.66, 46.88], [5.87, 4.69, 45.05], [3.74, 5.45, 45.0], [5.88, 2.44, 44.99], [1.64, 1.69, 44.94], [6.95, 5.44, 43.11], [2.71, 2.43, 43.11], [4.84, 1.74, 43.11], [2.77, 4.67, 43.11], [1.64, 1.69, 41.29], [5.88, 2.44, 41.23], [3.74, 5.45, 41.22], [5.87, 4.7, 41.17], [2.72, 2.43, 39.34], [6.94, 5.44, 39.34], [2.7, 4.75, 39.34], [4.91, 1.66, 39.34], [5.87, 4.69, 37.52], [3.74, 5.45, 37.46], [5.88, 2.44, 37.45], [1.64, 1.69, 37.4], [6.95, 5.45, 35.58], [2.71, 2.44, 35.6], [4.85, 1.77, 35.56], [2.78, 4.69, 35.54], [1.64, 1.67, 33.77], [5.88, 2.46, 33.65], [3.69, 5.37, 33.55], [5.87, 4.72, 33.66], [2.99, 2.76, 32.28], [6.91, 5.43, 31.79], [2.7, 4.87, 31.58], [4.93, 1.68, 31.74], [5.68, 4.77, 30.12], [5.43, 2.6, 29.77]], "largest_force_eV_per_A": 0.06}, "notes_on_the_results": {"warnings": ["Cu₂ZnGeS₄'s bare levels, and so the dipole, are those of its partly filled plane, and may be far from a real surface's. So may the line-up, where the crystals hardly bond."]}, "run_times": ["structure search with the learned potential PET-MAD and D3 (88 atoms): 126 s on 16 vCPUs (Intel Xeon).", "r²SCAN+rVV10 potentials and edges of a bulk crystal in our DFT code, 2 runs (8 to 20 atoms): 6 to 7 s each on 16 vCPUs (AMD EPYC).", "HSE06 band edges of a bulk crystal in our DFT code (20 atoms): 10 s on 60 vCPUs (AMD EPYC).", "HSE06 band edges of a bulk crystal in our DFT code (8 atoms): 18 s on 16 vCPUs (AMD EPYC).", "r²SCAN+rVV10 relaxation of a slab in our DFT code, 3 runs (40 to 88 atoms): 22 to 402 s each on 16 vCPUs (AMD EPYC, Intel Xeon).", "r²SCAN+rVV10 single point of a slab in our DFT code, 3 runs (40 to 88 atoms): 19 to 114 s each on 16 vCPUs (AMD EPYC, Intel Xeon)."]}